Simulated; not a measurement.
{"formula": "Ca8NiAu2", "space_group": "C2/m", "property": "Bader charges", "method": {"name": "r²SCAN, with Bader's analysis of the density", "program": "our DFT code", "known_error": "In our tests on over 100 crystals, our DFT code's and VASP's mean charges of an element differed by 0.01 e in the median, and by about 0.3 e at most, in perchlorates, where our DFT code's match a calculation with all the electrons."}, "notes": ["Sites are numbered by element in the order of the structure's list, and are given only where an element's atoms differ by 0.05 e or more.", "A Bader charge is not an oxidation state: in a salt it's usually smaller, and in an alloy it also counts how the atoms share the space.", "Our own script averages the atoms' charges, and gives any maximum of the density on a bond between two like atoms of a non-metal or metalloid to those atoms.", "Electrons between the atoms, as in an electride, count as an atom's unless the density has a maximum there.", "The values leave out spin–orbit coupling."], "structure": {"cell": {"a": 12.554, "b": 9.087, "c": 6.796, "beta": 107.73}, "sites": [["Ca", "4i", 0.1309, 0, 0.7469], ["Ca", "4i", 0.4203, 0, 0.2192], ["Ca", "8j", 0.145, 0.2013, 0.2481], ["Ni", "2a", 0, 0, 0], ["Au", "4i", 0.3204, 0, 0.5678]], "relaxed_in": "r²SCAN", "starting_structure": "a guess, made by putting other elements into a known structure and scaling its cell"}, "values": {"mean_charges_e": {"Ca": 1.14, "Ni": -3.32, "Au": -2.89}, "charges_of_unlike_sites_e": {"Ca1": 1.02, "Ca2": 1.18, "Ca3": 1.18}, "mean_basin_volumes_Å3": {"Ca": 21.7, "Ni": 66.7, "Au": 64.3}}, "ground_state": {"method": "r²SCAN", "program": "our DFT code", "energy_above_hull_meV_per_atom": 52, "magnetic_order": "none"}, "run_times": {"this_property": ["Our DFT code, r²SCAN single point with Bader charges (11 atoms, 256 k-points): 26 s on 16 vCPUs (AMD EPYC)."]}}